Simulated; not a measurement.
{"series": "Paramagnetic pairs with Mg on a site of Hf in Hf₀.₅Zr₀.₅O₂ in hafnia's polar orthorhombic form, with Hf and Zr in alternate (001) planes, at the charge 0", "what_changes": "its partner (a small v is a vacancy)", "about": "These values are gathered from the members' own records, and the series may have further members that aren't given here. A pair of members is compared in the methods that have both. The methods disagree on it if two put it in opposite orders, each by more than any stated margin, and it's otherwise too close to tell if one is within that margin. Signs are counted likewise. A percentage is null where the mean size is within the margin. Agreement between methods doesn't show that they're right.", "quantities": [{"quantity": "the principal hyperfine coupling of ¹⁷⁷Hf, for the shell and along the axis where it's largest in HSE06, in MHz", "methods_and_checks": ["These are calculated by DFT in VASP, in HSE06, a dielectric-dependent PBE0, r²SCAN and PBEsol, all at HSE06's static structure, with no spin–orbit coupling. Even in the hybrids, a small isotropic part can be off by tens of per cent or more for that reason, as each record's tests on radicals show. Each cell has one k-point. For the same spin density a coupling goes as 1/S. Against measured couplings, HSE06's median error in size was 7% for nuclei other than transition-metal guests' own, which passed our check, and 39% for those, which missed it: d³ and d⁵ ions were too small, and the d⁷ and d⁸ ions of Co, Ni and Cu too large."], "members": [{"member": "F_O, S = 1/2", "note": "on site 1 of O's 4 kinds (1 Hf and 2 Zr at a mean 2.11 Å in the crystal); a small coupling of Zr is rough; never the lowest charge", "HSE06": -16.1, "DD-PBE0": -15.5, "r²SCAN": -15.9, "PBEsol": -13.1}, {"member": "H_i, S = 1/2", "note": "a small coupling of Zr is rough; never the lowest charge", "HSE06": -16.2, "DD-PBE0": -15.7, "r²SCAN": -16.1, "PBEsol": -13.2}, {"member": "La_Hf, S = 1/2", "note": "a small coupling of Zr is rough; perhaps not the lowest state", "HSE06": -12.1, "DD-PBE0": -11.4, "r²SCAN": -10.8, "PBEsol": -8.77}, {"member": "Ta_Hf, S = 1/2", "note": "a small coupling of Zr is rough", "HSE06": -16.9, "DD-PBE0": -16.5, "r²SCAN": -17.3, "PBEsol": -14.8}, {"member": "Y_Hf, S = 1/2", "note": "a small coupling of Zr is rough; perhaps not the lowest state", "HSE06": -11.3, "DD-PBE0": -10.7, "r²SCAN": -10.1, "PBEsol": -8.32}], "agreement": {"margin": 1.0, "all methods": {"on_each_member's_sign": {"agree": 5, "disagree": 0}, "on_each_pair's_order": {"agree": 6, "disagree": 0, "too_close_to_tell": 4}}, "DD-PBE0 against HSE06": {"on_each_member's_sign": {"agree": 5, "disagree": 0}, "on_each_pair's_order": {"agree": 6, "disagree": 0, "too_close_to_tell": 4}, "mean_difference": 0.56, "mean_absolute_difference_as_percent_of_the_mean_size": 3.9, "mean_absolute_difference_in_changes_between_members_as_percent_of_their_mean_size": 4.6}, "r²SCAN against HSE06": {"on_each_member's_sign": {"agree": 5, "disagree": 0}, "on_each_pair's_order": {"agree": 6, "disagree": 0, "too_close_to_tell": 4}, "mean_difference": 0.48, "mean_absolute_difference_as_percent_of_the_mean_size": 4.4, "mean_absolute_difference_in_changes_between_members_as_percent_of_their_mean_size": 29.4}, "PBEsol against HSE06": {"on_each_member's_sign": {"agree": 5, "disagree": 0}, "on_each_pair's_order": {"agree": 6, "disagree": 0, "too_close_to_tell": 4}, "mean_difference": 2.88, "mean_absolute_difference_as_percent_of_the_mean_size": 19.8, "mean_absolute_difference_in_changes_between_members_as_percent_of_their_mean_size": 16.2}}}, {"quantity": "the principal hyperfine coupling of ¹⁷O, for the shell and along the axis where it's largest in HSE06, in MHz", "methods_and_checks": ["These are calculated by DFT in VASP, in HSE06, a dielectric-dependent PBE0, r²SCAN and PBEsol, all at HSE06's static structure, with no spin–orbit coupling. Even in the hybrids, a small isotropic part can be off by tens of per cent or more for that reason, as each record's tests on radicals show. Each cell has one k-point. For the same spin density a coupling goes as 1/S. Against measured couplings, HSE06's median error in size was 7% for nuclei other than transition-metal guests' own, which passed our check, and 39% for those, which missed it: d³ and d⁵ ions were too small, and the d⁷ and d⁸ ions of Co, Ni and Cu too large."], "members": [{"member": "F_O, S = 1/2", "note": "on site 1 of O's 4 kinds (1 Hf and 2 Zr at a mean 2.11 Å in the crystal); a small coupling of Zr is rough; never the lowest charge", "HSE06": -298.0, "DD-PBE0": -288.0, "r²SCAN": -323.0, "PBEsol": -207.0}, {"member": "H_i, S = 1/2", "note": "a small coupling of Zr is rough; never the lowest charge", "HSE06": -298.0, "DD-PBE0": -289.0, "r²SCAN": -324.0, "PBEsol": -207.0}, {"member": "La_Hf, S = 1/2", "note": "a small coupling of Zr is rough; perhaps not the lowest state", "HSE06": -240.0, "DD-PBE0": -231.0, "r²SCAN": -260.0, "PBEsol": -186.0}, {"member": "Ta_Hf, S = 1/2", "note": "a small coupling of Zr is rough", "HSE06": -304.0, "DD-PBE0": -296.0, "r²SCAN": -336.0, "PBEsol": -216.0}, {"member": "Y_Hf, S = 1/2", "note": "a small coupling of Zr is rough; perhaps not the lowest state", "HSE06": -240.0, "DD-PBE0": -231.0, "r²SCAN": -259.0, "PBEsol": -184.0}], "agreement": {"margin": 1.0, "all methods": {"on_each_member's_sign": {"agree": 5, "disagree": 0}, "on_each_pair's_order": {"agree": 8, "disagree": 0, "too_close_to_tell": 2}}, "DD-PBE0 against HSE06": {"on_each_member's_sign": {"agree": 5, "disagree": 0}, "on_each_pair's_order": {"agree": 8, "disagree": 0, "too_close_to_tell": 2}, "mean_difference": 9.0, "mean_absolute_difference_as_percent_of_the_mean_size": 3.3, "mean_absolute_difference_in_changes_between_members_as_percent_of_their_mean_size": 2.2}, "r²SCAN against HSE06": {"on_each_member's_sign": {"agree": 5, "disagree": 0}, "on_each_pair's_order": {"agree": 8, "disagree": 0, "too_close_to_tell": 2}, "mean_difference": -24.4, "mean_absolute_difference_as_percent_of_the_mean_size": 8.8, "mean_absolute_difference_in_changes_between_members_as_percent_of_their_mean_size": 17.2}, "PBEsol against HSE06": {"on_each_member's_sign": {"agree": 5, "disagree": 0}, "on_each_pair's_order": {"agree": 8, "disagree": 0, "too_close_to_tell": 2}, "mean_difference": 76.0, "mean_absolute_difference_as_percent_of_the_mean_size": 27.5, "mean_absolute_difference_in_changes_between_members_as_percent_of_their_mean_size": 58.6}}}, {"quantity": "the principal hyperfine coupling of ⁹¹Zr, for the shell and along the axis where it's largest in HSE06, in MHz", "methods_and_checks": ["These are calculated by DFT in VASP, in HSE06, a dielectric-dependent PBE0, r²SCAN and PBEsol, all at HSE06's static structure, with no spin–orbit coupling. Even in the hybrids, a small isotropic part can be off by tens of per cent or more for that reason, as each record's tests on radicals show. Each cell has one k-point. For the same spin density a coupling goes as 1/S. Against measured couplings, HSE06's median error in size was 7% for nuclei other than transition-metal guests' own, which passed our check, and 39% for those, which missed it: d³ and d⁵ ions were too small, and the d⁷ and d⁸ ions of Co, Ni and Cu too large."], "members": [{"member": "F_O, S = 1/2", "note": "on site 1 of O's 4 kinds (1 Hf and 2 Zr at a mean 2.11 Å in the crystal); a small coupling of Zr is rough; never the lowest charge", "HSE06": 9.2, "DD-PBE0": 8.73, "r²SCAN": 8.32, "PBEsol": 7.69}, {"member": "H_i, S = 1/2", "note": "a small coupling of Zr is rough; never the lowest charge", "HSE06": 9.19, "DD-PBE0": 8.61, "r²SCAN": 8.28, "PBEsol": 7.36}, {"member": "La_Hf, S = 1/2", "note": "a small coupling of Zr is rough; perhaps not the lowest state", "HSE06": 15.5, "DD-PBE0": 14.1, "r²SCAN": 13.7, "PBEsol": 11.8}, {"member": "Ta_Hf, S = 1/2", "note": "a small coupling of Zr is rough", "HSE06": 10.1, "DD-PBE0": 9.53, "r²SCAN": 9.5, "PBEsol": 8.32}, {"member": "Y_Hf, S = 1/2", "note": "a small coupling of Zr is rough; perhaps not the lowest state", "HSE06": 14.9, "DD-PBE0": 13.6, "r²SCAN": 13.1, "PBEsol": 11.6}], "agreement": {"margin": 1.0, "all methods": {"on_each_member's_sign": {"agree": 5, "disagree": 0}, "on_each_pair's_order": {"agree": 6, "disagree": 0, "too_close_to_tell": 4}}, "DD-PBE0 against HSE06": {"on_each_member's_sign": {"agree": 5, "disagree": 0}, "on_each_pair's_order": {"agree": 6, "disagree": 0, "too_close_to_tell": 4}, "mean_difference": -0.864, "mean_absolute_difference_as_percent_of_the_mean_size": 7.3, "mean_absolute_difference_in_changes_between_members_as_percent_of_their_mean_size": 14.1}, "r²SCAN against HSE06": {"on_each_member's_sign": {"agree": 5, "disagree": 0}, "on_each_pair's_order": {"agree": 6, "disagree": 0, "too_close_to_tell": 4}, "mean_difference": -1.2, "mean_absolute_difference_as_percent_of_the_mean_size": 10.2, "mean_absolute_difference_in_changes_between_members_as_percent_of_their_mean_size": 18.1}, "PBEsol against HSE06": {"on_each_member's_sign": {"agree": 5, "disagree": 0}, "on_each_pair's_order": {"agree": 6, "disagree": 0, "too_close_to_tell": 4}, "mean_difference": -2.42, "mean_absolute_difference_as_percent_of_the_mean_size": 20.6, "mean_absolute_difference_in_changes_between_members_as_percent_of_their_mean_size": 32.2}}}]}